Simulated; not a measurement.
{"material": "Pnma BaCu₂Se₂(101) on P-3m1 Ge₂Sb₂Te₅(0001)", "family": "junctions of semiconductors and insulators", "design": {"substrate": "Ge2Sb2Te5", "film": "BaCu2Se2", "fit": 1}, "method": "One abrupt interface between two stoichiometric slabs in vacuum, at 0 K, with the film strained to the substrate. Indices are on the axes of each space group's standard setting. Each crystal was relaxed beforehand in r²SCAN+rVV10 in VASP. The learned potential PET-MAD ranked its faces and endings, and with D3 chose the arrangement, and but for magnetic metals and some other magnets set the film's thinning and inner displacements and each slab's far face, which DFT holds as they are. r²SCAN+rVV10 in our DFT code (PAW, 480 eV, dipole correction) relaxed up to 6 Å on each side of the interface, and the same atoms of each slab alone, for up to three pairs of endings. The values are those of the pair whose joined cell has the lowest energy in that DFT, once their unlike far faces are allowed for. The joined cells have the same atoms, and what one far face costs more than another is taken from single points of the same method, on slabs as wide as one repeat of the ending, which have those far faces, as the potential relaxed them, under the same top. Band edges are those of the unstrained bulk crystals in HSE06, plus any spin–orbit shift, lined up by the atoms' potentials in each slab's middle, and followed to the interface along any field there. The spin–orbit shifts of Ge₂Sb₂Te₅ are HSE06's own, on that build. They're how far the whole zone's edges move, against the mean potential, when the coupling is turned on. The spin–orbit shifts of BaCu₂Se₂ are from r²SCAN in VASP.", "check_against_measurements": {"summary": "The valence offsets were compared with published measurements on 103 pairs, whatever face was measured, and the conduction offsets on 40, many of them derived from measured gaps. They were 0.91 and 0.93 eV off (root mean square). Half of the valence offsets were within 0.38 eV, but 19 missed by over 1 eV, and the worst by 3.9 eV. Sorted afterwards, those with a face that is said to be made neutral by a partly filled plane, or with a warning of a field, did no better than predicting no change, and those with a gap of over 6 eV were about 1.2 eV off. The work and the dipole are unchecked. About a fifth of the library was added after this comparison: most of its magnets, ordered alloys and semimetals, every crystal of over 24 atoms, and those with Pr, Nd or a noble gas.", "properties": {"valence offset": {"bar": "missed, with a mean error in a change of 0.92 eV, against a bar of 0.35 and 1.76 for predicting no change", "least_change_taken_as_resolved": "0.95 eV"}, "conduction offset": {"bar": "missed, with a mean error in a change of 0.70 eV, against a bar of 0.35 and 1.42 for predicting no change", "least_change_taken_as_resolved": "0.95 eV"}}}, "warnings": ["Ge₂Sb₂Te₅ is a small ordered cell, which stands for a crystal whose mixed atoms are usually disordered. Its gap and band edges may differ from a random one's by a few tenths of an eV.", "Nothing tests how far the two crystals would react in time, or whether this interface could be grown. Other faces, endings or oxygen contents can give very different values."], "caution": "Some of these results are doubtful; see the notes after them.", "substrate": {"formula": "Ge2Sb2Te5", "space_group": "P-3m1", "lattice_lengths_A": [4.243, 4.243, 17.33], "face": "(0001)", "cells_in_the_ending": 1, "outer_planes_before_relaxing": "Te, Sb at 1.7 Å", "on_the_relaxed_bare_face": "each element's outermost atom lies at a depth of 0.0 Å for Te, 1.7 Å for Sb and 5.4 Å for Ge", "hse06_gap_eV": 0.3, "r2scan_rvv10_gap_without_spin_orbit_coupling_eV": 0.37, "spin_orbit_coupling_included": true, "bare_ionisation_energy_eV": 4.64, "bare_electron_affinity_eV": 4.34}, "film": {"formula": "BaCu2Se2", "space_group": "Pnma", "lattice_lengths_A": [9.511, 4.175, 10.752], "face": "(101)", "cells_in_the_ending": 1, "outer_planes_before_relaxing": "Se, CuSe at 0.4 Å, Ba at 0.8 Å, Cu at 1.1 Å", "on_the_relaxed_bare_face": "each element's outermost atom lies at a depth of 0.0 Å for Se, 0.7 Å for Cu and 0.8 Å for Ba", "note": "The lattice lengths are the unstrained crystal's, and the bare levels the strained film's.", "hse06_gap_eV": 1.68, "r2scan_rvv10_gap_without_spin_orbit_coupling_eV": 1.0, "spin_orbit_coupling_included": true, "bare_ionisation_energy_eV": 4.68, "bare_electron_affinity_eV": 3.0}, "fit": "1 cell of BaCu₂Se₂(101) on 4 of Ge₂Sb₂Te₅(0001), with [010] along [11-20], in 62.4 Å² and 152 atoms; the film is strained by +2.4% and +1.6% in the plane and −1.7% along its normal", "values": {"valence_offset_eV": -0.11, "conduction_offset_eV": 1.27, "work_of_separation_J_per_m2": 0.38, "shortest_distance_across_A": 2.72, "interface_dipole_eV": -0.07, "alignment": "between types I and II, as the two valence edges are nearly level"}, "standard_errors": {}, "definitions": {"valence_offset_eV": "The film's valence edge less the substrate's.", "conduction_offset_eV": "The film's conduction edge less the substrate's.", "work_of_separation_J_per_m2": "The energy to part the interface into two relaxed slabs, with the film still strained.", "shortest_distance_across_A": "The shortest distance between an atom of the substrate and one of the film.", "interface_dipole_eV": "How far joining raises the film's levels against the substrate's, from where a common vacuum level puts them."}, "search": ["the learned potential PET-MAD, with D3's dispersion, relaxed 48 placings of 3 pairs of endings, and has a work of separation of 0.43 J/m² for this one", "Ge₂Sb₂Te₅ ends, before relaxing and in one cell of its face, in Te, Sb at 1.7 Å", "BaCu₂Se₂ ends, before relaxing and in one cell of its face, in Se, CuSe at 0.4 Å, Ba at 0.8 Å, Cu at 1.1 Å"], "other_endings": ["in the same DFT with BaCu₂Se₂ ending in CuSe, Se at 0.6 Å, BaCu at 1.0 Å, BaCu at 1.8 Å, which ranks 0.12 J/m² behind: valence offset −0.09 eV, conduction offset +1.28 eV, dipole +0.21 eV and work of separation 0.40 J/m², with a bare ionisation energy of 4.94 eV for BaCu₂Se₂ and Cu–Te nearest across (its joined cell's furthest atom, of Cu, moved 0.74 Å; less sure, for charge in r²SCAN's own bands)", "in the same DFT with BaCu₂Se₂ ending in Se, BaCu at 1.3 Å, CuSe at 2.2 Å, which ranks 0.12 J/m² behind: valence offset −0.38 eV, conduction offset +1.00 eV, dipole −0.05 eV and work of separation 0.36 J/m², with a bare ionisation energy of 4.98 eV for BaCu₂Se₂ and Cu–Te nearest across (its joined cell's furthest atom, of Se, moved 0.94 Å)"], "bonding": "shortest distance across 2.72 Å (Cu–Te, the film's atom first); contacts within 1.17 times their covalent radii and 0.7 Å of both atoms' shortest: Cu–Te 1.6 per nm² at 2.72 Å, Ba–Te 1.6 per nm² at 3.53 Å", "structure": {"cell_A": [[4.243, 0.0, 0.0], [0.0, 14.699, 0.0], [0.0, 0.0, 76.8]], "symbols": "Te Sb Te Ge Te Ge Te Sb Te Te Sb Te Ge Te Ge Te Sb Te Te Sb Te Ge Te Ge Te Sb Te Te Sb Te Ge Te Ge Te Sb Te Te Sb Te Ge Te Ge Te Sb Te Te Sb Te Ge Te Ge Te Sb Te Te Sb Te Ge Te Ge Te Sb Te Te Sb Te Ge Te Ge Te Sb Te Se Cu Se Ba Cu Cu Ba Se Cu Se Se Se Cu Ba Cu Cu Ba Cu Se Se Se Cu Se Ba Cu Cu Ba Se Cu Se Se Se Cu Ba Cu Cu Ba Cu Se Se Se Cu Se Ba Cu Cu Ba Se Cu Se Se Se Cu Ba Cu Cu Ba Cu Se Se Se Cu Se Ba Cu Cu Ba Se Cu Se Se Se Cu Ba Cu Cu Ba Cu Se Se", "substrate_atoms": 72, "positions_from_the_learned_potential_A": [[2.12, 1.23, 7.8], [0.01, 0.0, 9.5], [0.0, 2.45, 11.52], [2.12, 1.22, 13.18], [0.0, 0.0, 14.9], [4.24, 2.45, 16.62], [2.12, 1.22, 18.28], [0.0, 0.0, 20.31], [4.24, 2.45, 22.01], [2.12, 1.22, 25.12], [0.0, 0.0, 26.82], [4.24, 2.45, 28.85], [2.12, 1.22, 30.51], [0.0, 0.0, 32.23], [4.24, 2.45, 33.95], [2.11, 1.19, 35.55], [4.24, 0.06, 37.53], [0.01, 2.47, 39.34], [0.0, 4.9, 7.8], [2.13, 3.68, 9.5], [2.12, 6.13, 11.52], [0.0, 4.9, 13.18], [2.12, 3.67, 14.9], [2.12, 6.12, 16.62], [0.0, 4.9, 18.28], [2.12, 3.67, 20.31], [2.12, 6.12, 22.01], [0.0, 4.9, 25.12], [2.12, 3.67, 26.82], [2.12, 6.12, 28.85], [0.0, 4.9, 30.51], [2.12, 3.67, 32.23], [2.12, 6.12, 33.95], [0.01, 4.96, 35.66], [2.13, 3.62, 37.63], [2.14, 5.95, 39.29], [2.12, 8.58, 7.8], [0.01, 7.35, 9.5], [0.0, 9.8, 11.52], [2.12, 8.57, 13.18], [0.0, 7.35, 14.9], [4.24, 9.8, 16.62], [2.12, 8.57, 18.28], [0.0, 7.35, 20.31], [4.24, 9.8, 22.01], [2.12, 8.57, 25.12], [0.0, 7.35, 26.82], [4.24, 9.8, 28.85], [2.12, 8.57, 30.51], [0.0, 7.35, 32.23], [4.24, 9.8, 33.95], [2.13, 8.55, 35.66], [4.24, 7.28, 37.61], [4.2, 10.02, 39.59], [0.0, 12.25, 7.8], [2.13, 11.03, 9.5], [2.12, 13.48, 11.52], [0.0, 12.25, 13.18], [2.12, 11.02, 14.9], [2.12, 13.47, 16.62], [0.0, 12.25, 18.28], [2.12, 11.02, 20.31], [2.12, 13.47, 22.01], [0.0, 12.25, 25.12], [2.12, 11.02, 26.82], [2.12, 13.47, 28.85], [0.0, 12.25, 30.51], [2.12, 11.02, 32.23], [2.12, 13.47, 33.95], [4.22, 12.23, 35.65], [2.12, 11.09, 37.71], [2.1, 13.59, 39.23], [4.06, 7.51, 69.0], [1.94, 8.39, 68.3], [4.08, 14.08, 68.52], [1.94, 5.32, 67.82], [4.04, 1.5, 67.57], [1.96, 14.17, 67.38], [4.07, 11.38, 66.93], [1.93, 2.39, 66.72], [4.06, 7.8, 66.49], [1.94, 9.14, 66.03], [4.06, 5.54, 65.3], [1.94, 13.11, 65.04], [1.94, 4.03, 64.84], [4.06, 1.11, 64.52], [1.94, 10.79, 64.11], [4.06, 12.53, 63.73], [1.94, 7.41, 63.37], [4.06, 4.41, 63.11], [4.07, 10.14, 62.92], [1.94, 3.0, 62.62], [4.07, 14.15, 61.85], [1.95, 0.72, 61.64], [4.07, 6.16, 61.28], [1.95, 11.86, 60.92], [4.07, 8.85, 60.84], [1.94, 6.13, 60.08], [4.06, 3.11, 60.0], [1.94, 8.81, 59.64], [4.07, 14.25, 59.29], [1.94, 0.82, 59.07], [4.06, 11.97, 58.3], [1.94, 4.83, 57.99], [1.94, 10.56, 57.82], [4.06, 7.57, 57.56], [1.94, 2.44, 57.19], [4.06, 4.29, 56.73], [1.94, 13.86, 56.37], [4.06, 10.86, 56.1], [4.07, 1.9, 55.92], [1.94, 9.46, 55.62], [4.07, 5.9, 54.84], [1.95, 7.17, 54.64], [4.07, 12.61, 54.28], [1.95, 3.61, 53.92], [4.07, 0.6, 53.84], [1.94, 12.58, 53.08], [4.06, 9.57, 53.0], [1.94, 0.57, 52.63], [4.07, 6.01, 52.28], [1.94, 7.28, 52.07], [4.06, 3.73, 51.3], [1.94, 11.28, 50.99], [1.94, 2.31, 50.81], [4.06, 14.02, 50.55], [1.94, 8.89, 50.19], [4.06, 10.74, 49.72], [1.94, 5.61, 49.37], [4.06, 2.61, 49.1], [4.07, 8.35, 48.92], [1.94, 1.21, 48.61], [4.07, 12.36, 47.84], [1.95, 13.63, 47.63], [4.07, 4.36, 47.28], [1.95, 10.06, 46.91], [4.07, 7.05, 46.83], [1.94, 4.3, 46.01], [4.06, 1.31, 46.01], [1.94, 7.03, 45.66], [4.06, 12.49, 45.3], [1.94, 13.74, 45.13], [4.06, 10.3, 44.23], [1.96, 3.18, 43.81], [1.94, 8.86, 44.0], [4.06, 5.82, 43.49], [1.95, 0.6, 43.16], [4.1, 2.18, 42.96], [1.94, 12.05, 42.36], [4.06, 8.98, 42.05], [4.08, 14.67, 42.09], [1.94, 7.8, 41.9]], "relaxed_positions_A": [[2.12, 1.23, 7.8], [0.01, 0.0, 9.5], [0.0, 2.45, 11.52], [2.12, 1.22, 13.18], [0.0, 0.0, 14.9], [4.24, 2.45, 16.62], [2.12, 1.22, 18.28], [0.0, 0.0, 20.31], [4.24, 2.45, 22.01], [2.12, 1.22, 25.12], [0.0, 0.0, 26.82], [4.24, 2.45, 28.85], [2.12, 1.22, 30.51], [0.0, 0.0, 32.23], [4.24, 2.45, 33.95], [2.11, 1.19, 35.55], [4.25, 0.05, 37.54], [0.01, 2.44, 39.37], [0.0, 4.9, 7.8], [2.13, 3.68, 9.5], [2.12, 6.13, 11.52], [0.0, 4.9, 13.18], [2.12, 3.67, 14.9], [2.12, 6.12, 16.62], [0.0, 4.9, 18.28], [2.12, 3.67, 20.31], [2.12, 6.12, 22.01], [0.0, 4.9, 25.12], [2.12, 3.67, 26.82], [2.12, 6.12, 28.85], [0.0, 4.9, 30.51], [2.12, 3.67, 32.23], [2.12, 6.12, 33.95], [0.01, 4.94, 35.65], [2.13, 3.63, 37.64], [2.13, 5.96, 39.29], [2.12, 8.58, 7.8], [0.01, 7.35, 9.5], [0.0, 9.8, 11.52], [2.12, 8.57, 13.18], [0.0, 7.35, 14.9], [4.24, 9.8, 16.62], [2.12, 8.57, 18.28], [0.0, 7.35, 20.31], [4.24, 9.8, 22.01], [2.12, 8.57, 25.12], [0.0, 7.35, 26.82], [4.24, 9.8, 28.85], [2.12, 8.57, 30.51], [0.0, 7.35, 32.23], [4.24, 9.8, 33.95], [2.13, 8.55, 35.64], [4.24, 7.28, 37.6], [4.2, 9.91, 39.57], [0.0, 12.25, 7.8], [2.13, 11.03, 9.5], [2.12, 13.48, 11.52], [0.0, 12.25, 13.18], [2.12, 11.02, 14.9], [2.12, 13.47, 16.62], [0.0, 12.25, 18.28], [2.12, 11.02, 20.31], [2.12, 13.47, 22.01], [0.0, 12.25, 25.12], [2.12, 11.02, 26.82], [2.12, 13.47, 28.85], [0.0, 12.25, 30.51], [2.12, 11.02, 32.23], [2.12, 13.47, 33.95], [4.22, 12.22, 35.65], [2.11, 11.08, 37.75], [2.11, 13.57, 39.26], [4.08, 7.5, 69.05], [1.95, 8.38, 68.36], [4.09, 14.07, 68.57], [1.96, 5.31, 67.87], [4.05, 1.49, 67.62], [1.97, 14.17, 67.43], [4.08, 11.38, 66.98], [1.94, 2.38, 66.77], [4.08, 7.8, 66.54], [1.96, 9.13, 66.08], [4.08, 5.54, 65.35], [1.96, 13.1, 65.09], [1.95, 4.02, 64.9], [4.07, 1.1, 64.57], [1.96, 10.79, 64.16], [4.07, 12.53, 63.78], [1.96, 7.4, 63.43], [4.08, 4.4, 63.16], [4.08, 10.13, 62.98], [1.95, 3.0, 62.67], [4.08, 14.14, 61.9], [1.96, 0.71, 61.69], [4.08, 6.15, 61.34], [1.96, 11.85, 60.97], [4.08, 8.84, 60.89], [1.96, 6.12, 60.13], [4.08, 3.11, 60.06], [1.96, 8.8, 59.69], [4.08, 14.24, 59.34], [1.96, 0.82, 59.13], [4.08, 11.96, 58.35], [1.95, 4.82, 58.05], [1.95, 10.55, 57.87], [4.08, 7.56, 57.61], [1.96, 2.43, 57.24], [4.07, 4.28, 56.78], [1.96, 13.85, 56.42], [4.08, 10.85, 56.16], [4.08, 1.89, 55.97], [1.95, 9.45, 55.67], [4.08, 5.9, 54.9], [1.96, 7.16, 54.69], [4.08, 12.6, 54.33], [1.96, 3.6, 53.97], [4.08, 0.59, 53.89], [1.96, 12.57, 53.13], [4.08, 9.56, 53.05], [1.96, 0.56, 52.69], [4.08, 6.0, 52.34], [1.96, 7.27, 52.12], [4.08, 3.72, 51.35], [1.95, 11.27, 51.04], [1.95, 2.3, 50.87], [4.08, 14.01, 50.6], [1.96, 8.88, 50.24], [4.07, 10.73, 49.78], [1.96, 5.61, 49.42], [4.08, 2.61, 49.15], [4.08, 8.34, 48.97], [1.95, 1.2, 48.67], [4.08, 12.35, 47.89], [1.96, 13.62, 47.69], [4.08, 4.36, 47.33], [1.96, 10.05, 46.97], [4.08, 7.04, 46.89], [1.96, 4.34, 46.04], [4.08, 1.33, 46.05], [1.96, 7.05, 45.71], [4.08, 12.52, 45.35], [1.96, 13.75, 45.16], [4.08, 10.31, 44.3], [1.96, 3.2, 43.84], [1.95, 8.86, 44.01], [4.08, 5.83, 43.53], [1.97, 0.65, 43.18], [4.09, 2.16, 43.01], [1.96, 12.08, 42.45], [4.08, 8.99, 42.12], [4.09, 14.68, 42.09], [1.96, 7.85, 41.88]], "largest_force_eV_per_A": 0.02}, "notes_on_the_results": {"warnings": ["Spin–orbit coupling may close or invert Ge₂Sb₂Te₅'s gap, so its edges may be out by a few tenths of an eV.", "The slab of BaCu₂Se₂ carries a field, by which its levels are put 0.18 eV higher at the interface than in its middle. The values are less sure for that.", "The comparison with measurements ranked the pairs of endings by their works of separation less the learned potential's costs of cutting their faces, and wasn't repeated with this ranking.", "The comparison with measurements had no search of the whole zone, and took every spin–orbit shift from r²SCAN, so it doesn't test how the edges of Ge₂Sb₂Te₅ are found here."]}, "run_times": ["structure search with the learned potential PET-MAD and D3 (152 atoms): 262 s on 16 vCPUs (AMD EPYC).", "r²SCAN+rVV10 potentials and edges of a bulk crystal in our DFT code, 2 runs (9 to 20 atoms): 9 to 10 s each on 16 vCPUs (AMD EPYC).", "HSE06 band edges of a bulk crystal in our DFT code (9 atoms): 17 s on 16 vCPUs (AMD EPYC).", "HSE06 band edges of a bulk crystal in our DFT code (20 atoms): 23 s on 60 vCPUs (AMD EPYC).", "r²SCAN+rVV10 relaxation of a slab in our DFT code, 7 runs (72 to 152 atoms): 40 to 1,474 s each on 16 vCPUs (AMD EPYC).", "r²SCAN+rVV10 single point of a slab in our DFT code, 7 runs (72 to 152 atoms): 70 to 945 s each on 16 vCPUs (AMD EPYC).", "r²SCAN+rVV10 single points of two or three slabs that differ in their far faces, for the ranking, in our DFT code, 2 runs (80 to 100 atoms): 439 to 1,579 s each on 16 vCPUs (Intel Xeon).", "HSE06 band edges of Ge₂Sb₂Te₅, at listed points and over the zone, in our DFT code (9 atoms): 21 s on 16 vCPUs (Intel Xeon).", "HSE06 band edges of Ge₂Sb₂Te₅ over the zone, without and with spin–orbit coupling, each started from r²SCAN, in our DFT code (9 atoms): 351 s on 16 vCPUs (Intel Xeon).", "HSE06 band edges of BaCu₂Se₂, at listed points and over the zone, in our DFT code (20 atoms): 33 s on 16 vCPUs (AMD EPYC)."]}